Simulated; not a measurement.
{"series": "Local modes of Al_Zn–v_Zn(-1) across hosts", "what_changes": "the host", "about": "These values are gathered from the members' own records, and the series may have further members that aren't given here. A pair of members is compared in the methods that have both. The methods disagree on it if two put it in opposite orders, each by more than any stated margin, and it's otherwise too close to tell if one is within that margin. Signs are counted likewise. A percentage is null where the mean size is within the margin. Agreement between methods doesn't show that they're right.", "quantities": [{"quantity": "the harmonic wavenumber of the highest local vibrational mode of the defect's light atoms and their neighbours, in cm⁻¹", "methods_and_checks": ["Plane-wave PAW DFT in VASP, by finite displacements, in cells of 64 to 224 sites. Each method relaxes the defect itself, on one fixed lattice. A mode counts as local only outside the host's phonon bands, so a defect with none may still vibrate faster than one whose mode lies in a gap between them. Another method's value is for the mode that is highest in r²SCAN, though it may not be that method's own highest. It's r²SCAN's value times their ratio, which may be from a smaller cell or fewer k-points. A small v is a vacancy. For modes of heavier atoms, r²SCAN passed a check against 45 measured lines in semiconductors, with none in an oxide. It found no mode for one. Its harmonic values of the rest were 2.0% off on average and 9% at worst, and its changes between defects in one host were 8% off, with the right sign in 269 of the 270 that were over 3%. HSE06 was about 2% off, and PBEsol and RPBE 3 to 4% too low."], "members": [{"member": "wurtzite ZnO", "note": "In r²SCAN it lies 38% above the host's phonon bands. The light atom with the largest share is Al (34%), which is nearest to O at 1.73 Å and O at 1.79 Å.", "r²SCAN": 806.0, "HSE06": 813.0, "PBEsol": 780.0, "RPBE": 796.0}, {"member": "zinc-blende ZnS", "note": "In r²SCAN it lies 36% above the host's phonon bands. The light atom with the largest share is Al (60%), which is nearest to S at 2.21 Å and S at 2.29 Å.", "r²SCAN": 476.0, "HSE06": 483.0, "PBEsol": 459.0, "RPBE": 473.0}, {"member": "zinc-blende ZnSe", "note": "In r²SCAN it lies 54% above the host's phonon bands. The light atom with the largest share is Al (83%), which is nearest to Se at 2.36 Å and Se at 2.43 Å.", "r²SCAN": 381.0, "HSE06": 385.0, "PBEsol": 365.0, "RPBE": 375.0}, {"member": "zinc-blende ZnTe", "note": "In r²SCAN it lies 60% above the host's phonon bands. The light atom with the largest share is Al (88%), which is nearest to Te at 2.60 Å and Te at 2.66 Å.", "r²SCAN": 326.0, "HSE06": 334.0, "PBEsol": 314.0, "RPBE": 327.0}], "agreement": {"margin": 10.0, "all methods": {"on_each_member's_sign": {"agree": 4, "disagree": 0}, "on_each_pair's_order": {"agree": 6, "disagree": 0}}, "HSE06 against r²SCAN": {"on_each_member's_sign": {"agree": 4, "disagree": 0}, "on_each_pair's_order": {"agree": 6, "disagree": 0}, "mean_difference": 6.5, "mean_absolute_difference_as_percent_of_the_mean_size": 1.3, "mean_absolute_difference_in_changes_between_members_as_percent_of_their_mean_size": 0.8}, "PBEsol against r²SCAN": {"on_each_member's_sign": {"agree": 4, "disagree": 0}, "on_each_pair's_order": {"agree": 6, "disagree": 0}, "mean_difference": -17.8, "mean_absolute_difference_as_percent_of_the_mean_size": 3.6, "mean_absolute_difference_in_changes_between_members_as_percent_of_their_mean_size": 2.8}, "RPBE against r²SCAN": {"on_each_member's_sign": {"agree": 4, "disagree": 0}, "on_each_pair's_order": {"agree": 6, "disagree": 0}, "mean_difference": -4.5, "mean_absolute_difference_as_percent_of_the_mean_size": 1.0, "mean_absolute_difference_in_changes_between_members_as_percent_of_their_mean_size": 2.3}}}]}